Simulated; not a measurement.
{"series": "Diffusion of the host's own atoms along grain boundaries of Ge (diamond)", "what_changes": "the boundary", "about": "These values are gathered from the members' own records, and the series may have further members that aren't given here. A pair of members is compared in the methods that have both. The methods disagree on it if two put it in opposite orders, each by more than any stated margin, and it's otherwise too close to tell if one is within that margin. Signs are counted likewise. A percentage is null where the mean size is within the margin. Agreement between methods doesn't show that they're right.", "quantities": [{"quantity": "activation energy in the easiest direction, in eV", "methods_and_checks": ["r²SCAN forms and saddles in the DFT code, from a learned potential's search, with the other methods as single points on those structures, scaled to their own lattices. They're at 0 K, with one defect in a small periodic cell. Each activation energy counts from the lowest state in its own cell, so a boundary that binds the mover can have a higher one than the crystal and still carry more. A charged cell has no correction for its images. DD-PBE0 is a dielectric-dependent hybrid, whose share of exact exchange, 0.057, is one over r²SCAN's electronic permittivity of the host. Too few measurements could be compared to pass or fail our migration barriers in semiconductors. The mean error of r²SCAN was 1.39 eV for 5 activation energies of guests in polycrystalline Si, two of them of one guest (51% of their size, with 4 of ours too low). A dopant's measured one includes the cost of forming the defect that carries it, which a migration barrier doesn't. Counted instead from the dopant on its site, as we did only afterwards, As's two values are 30 and 33% too low."], "members": [{"member": "Σ3 (111)[1-10] symmetric tilt boundary", "note": "For the Ge vacancy, at the boundary: in DD-PBE0 and PBEsol, its lowest form has a filled level above the crystal's conduction edge, so the defect's own charge there may not be the cell's. For the Ge vacancy, at the boundary: in DD-PBE0, its highest point along [1-10] has a filled level above the crystal's conduction edge, so the defect's own charge there may not be the cell's. For the Ge vacancy, at the boundary: in DD-PBE0, the program doubts its electronic state at its highest point along [1-10].", "r²SCAN": 3.08, "HSE06": 3.44, "DD-PBE0": 2.73, "PBEsol": 2.38}, {"member": "Σ9 (221)[1-10] symmetric tilt boundary", "r²SCAN": 3.22, "HSE06": 3.31, "DD-PBE0": 2.76, "PBEsol": 2.48}, {"member": "Σ5 (310)[001] symmetric tilt boundary", "r²SCAN": 3.16, "HSE06": 3.25, "DD-PBE0": 2.76, "PBEsol": 2.61}, {"member": "Σ3 (112)[1-10] symmetric tilt boundary", "r²SCAN": 2.45, "HSE06": 2.49, "DD-PBE0": 2.15, "PBEsol": 2.02}], "agreement": {"margin": 0.05, "all methods": {"on_each_member's_sign": {"agree": 4, "disagree": 0}, "on_each_pair's_order": {"agree": 3, "disagree": 3}}, "HSE06 against r²SCAN": {"on_each_member's_sign": {"agree": 4, "disagree": 0}, "on_each_pair's_order": {"agree": 4, "disagree": 2}, "mean_difference": 0.145, "mean_absolute_difference_as_percent_of_the_mean_size": 4.9, "mean_absolute_difference_in_changes_between_members_as_percent_of_their_mean_size": 40.2}, "DD-PBE0 against r²SCAN": {"on_each_member's_sign": {"agree": 4, "disagree": 0}, "on_each_pair's_order": {"agree": 3, "disagree": 0, "too_close_to_tell": 3}, "mean_difference": -0.378, "mean_absolute_difference_as_percent_of_the_mean_size": 12.7, "mean_absolute_difference_in_changes_between_members_as_percent_of_their_mean_size": 22.2}, "PBEsol against r²SCAN": {"on_each_member's_sign": {"agree": 4, "disagree": 0}, "on_each_pair's_order": {"agree": 5, "disagree": 1}, "mean_difference": -0.605, "mean_absolute_difference_as_percent_of_the_mean_size": 20.3, "mean_absolute_difference_in_changes_between_members_as_percent_of_their_mean_size": 45.2}}}, {"quantity": "activation energy in the easiest direction less the perfect crystal's, in eV", "methods_and_checks": ["r²SCAN forms and saddles in the DFT code, from a learned potential's search, with the other methods as single points on those structures, scaled to their own lattices. They're at 0 K, with one defect in a small periodic cell. Each activation energy counts from the lowest state in its own cell, so a boundary that binds the mover can have a higher one than the crystal and still carry more. A charged cell has no correction for its images. DD-PBE0 is a dielectric-dependent hybrid, whose share of exact exchange, 0.057, is one over r²SCAN's electronic permittivity of the host. Too few measurements could be compared to pass or fail our migration barriers in semiconductors. The mean error of r²SCAN was 1.39 eV for 5 activation energies of guests in polycrystalline Si, two of them of one guest (51% of their size, with 4 of ours too low). A dopant's measured one includes the cost of forming the defect that carries it, which a migration barrier doesn't. Counted instead from the dopant on its site, as we did only afterwards, As's two values are 30 and 33% too low."], "members": [{"member": "Σ3 (111)[1-10] symmetric tilt boundary", "note": "For the Ge vacancy, at the boundary: in DD-PBE0 and PBEsol, its lowest form has a filled level above the crystal's conduction edge, so the defect's own charge there may not be the cell's. For the Ge vacancy, at the boundary: in DD-PBE0, its highest point along [1-10] has a filled level above the crystal's conduction edge, so the defect's own charge there may not be the cell's. For the Ge vacancy, at the boundary: in DD-PBE0, the program doubts its electronic state at its highest point along [1-10].", "r²SCAN": -0.13, "HSE06": -0.22, "DD-PBE0": -0.13, "PBEsol": -0.07}, {"member": "Σ9 (221)[1-10] symmetric tilt boundary", "r²SCAN": 0.02, "HSE06": -0.35, "DD-PBE0": -0.11, "PBEsol": 0.03}, {"member": "Σ5 (310)[001] symmetric tilt boundary", "r²SCAN": -0.05, "HSE06": -0.41, "DD-PBE0": -0.1, "PBEsol": 0.16}, {"member": "Σ3 (112)[1-10] symmetric tilt boundary", "r²SCAN": -0.76, "HSE06": -1.17, "DD-PBE0": -0.71, "PBEsol": -0.43}], "agreement": {"margin": 0.05, "all methods": {"on_each_member's_sign": {"agree": 2, "disagree": 1, "too_close_to_tell": 1}, "on_each_pair's_order": {"agree": 3, "disagree": 3}}, "HSE06 against r²SCAN": {"on_each_member's_sign": {"agree": 2, "disagree": 0, "too_close_to_tell": 2}, "on_each_pair's_order": {"agree": 4, "disagree": 2}, "mean_difference": -0.307, "mean_absolute_difference_as_percent_of_the_mean_size": 128.1, "mean_absolute_difference_in_changes_between_members_as_percent_of_their_mean_size": 40.1}, "DD-PBE0 against r²SCAN": {"on_each_member's_sign": {"agree": 2, "disagree": 0, "too_close_to_tell": 2}, "on_each_pair's_order": {"agree": 3, "disagree": 0, "too_close_to_tell": 3}, "mean_difference": -0.0325, "mean_absolute_difference_as_percent_of_the_mean_size": 24.0, "mean_absolute_difference_in_changes_between_members_as_percent_of_their_mean_size": 24.4}, "PBEsol against r²SCAN": {"on_each_member's_sign": {"agree": 2, "disagree": 0, "too_close_to_tell": 2}, "on_each_pair's_order": {"agree": 5, "disagree": 1}, "mean_difference": 0.152, "mean_absolute_difference_as_percent_of_the_mean_size": 63.5, "mean_absolute_difference_in_changes_between_members_as_percent_of_their_mean_size": 45.9}}}]}